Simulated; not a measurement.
{"series": "On bare α-MoO₃(010), MF₅ hands one F to one Mo atom, while the rest of it bonds to an O atom", "what_changes": "the central atom M", "about": "These values are gathered from the members' own records, and the series may have further members that aren't given here. A pair of members is compared in the methods that have both. The methods disagree on it if two put it in opposite orders, each by more than any stated margin, and it's otherwise too close to tell if one is within that margin. Signs are counted likewise. A percentage is null where the mean size is within the margin. Agreement between methods doesn't show that they're right.", "quantities": [{"quantity": "the adsorption energy, in eV", "methods_and_checks": ["A model of a step in thermal atomic layer etching. Materials and reagents are varied systematically, so this pair needn't be a known or workable etch. A star marks what is bound to the surface. Each gas is the one written molecule, though some would condense or form dimers, as those of Al and Ga do strongly. Plane-wave PAW DFT on slabs in the DFT code, with no zero-point terms. A learned potential proposed the structures, r²SCAN+rVV10 converged them, and any other method is a single point on those. This sort of step hasn't been checked against measurements on surfaces. RPBE has no dispersion term, so can put a state that dispersion binds, as it does a large adsorbed molecule, far too high. The methods' agreement is therefore also counted without it. A search with twice the effort and another seed led DFT to a highest saddle or a product over 0.1 eV lower in 8 of 28 repeated cases (by up to 1.19 eV), and to another sort of outcome in 3. On bare oxides alone, it found a lower one in 4 of 7. Products in which the halogen has also taken the site of one of the surface's O weren't sought, so the series leave out the few that turned up. "], "members": [{"member": "Nb", "note": "O* + NbF₅ → O–NbF₄* + F*. The gas is bound as an adduct, by its Nb to the surface's O. HSE06-D3(BJ) is less sure here. Its own record lists a doubt.", "r²SCAN+rVV10": -0.72, "HSE06-D3(BJ)": -0.61, "rev-vdW-DF2": -0.49, "RPBE": 0.26, "ωB97M-V": -0.67}, {"member": "P", "note": "O* + PF₅ → O–PF₄* + F*. The ligand lands beside the reacting atom. HSE06-D3(BJ) is less sure here. Its own record lists a doubt.", "r²SCAN+rVV10": -0.31, "HSE06-D3(BJ)": -0.25, "rev-vdW-DF2": -0.18, "RPBE": 0.27, "ωB97M-V": -0.29}, {"member": "Ta", "note": "O* + TaF₅ → O–TaF₄* + F*. The gas is bound as an adduct, by its Ta to the surface's O. HSE06-D3(BJ) is less sure here. Its own record lists a doubt.", "r²SCAN+rVV10": -0.8, "HSE06-D3(BJ)": -0.69, "rev-vdW-DF2": -0.55, "RPBE": 0.21, "ωB97M-V": -0.76}], "agreement": {"margin": 0.03, "all methods but RPBE": {"on_each_member's_sign": {"agree": 3, "disagree": 0}, "on_each_pair's_order": {"agree": 3, "disagree": 0}}, "all methods": {"on_each_member's_sign": {"agree": 0, "disagree": 3}, "on_each_pair's_order": {"agree": 2, "disagree": 0, "too_close_to_tell": 1}}, "HSE06-D3(BJ) against r²SCAN+rVV10": {"on_each_member's_sign": {"agree": 3, "disagree": 0}, "on_each_pair's_order": {"agree": 3, "disagree": 0}, "mean_difference": 0.0933, "mean_absolute_difference_as_percent_of_the_mean_size": 15.3, "mean_absolute_difference_in_changes_between_members_as_percent_of_their_mean_size": 10.2}, "rev-vdW-DF2 against r²SCAN+rVV10": {"on_each_member's_sign": {"agree": 3, "disagree": 0}, "on_each_pair's_order": {"agree": 3, "disagree": 0}, "mean_difference": 0.203, "mean_absolute_difference_as_percent_of_the_mean_size": 33.3, "mean_absolute_difference_in_changes_between_members_as_percent_of_their_mean_size": 24.5}, "ωB97M-V against r²SCAN+rVV10": {"on_each_member's_sign": {"agree": 3, "disagree": 0}, "on_each_pair's_order": {"agree": 3, "disagree": 0}, "mean_difference": 0.0367, "mean_absolute_difference_as_percent_of_the_mean_size": 6.0, "mean_absolute_difference_in_changes_between_members_as_percent_of_their_mean_size": 6.1}, "RPBE against r²SCAN+rVV10": {"on_each_member's_sign": {"agree": 0, "disagree": 3}, "on_each_pair's_order": {"agree": 2, "disagree": 0, "too_close_to_tell": 1}, "mean_difference": 0.857, "mean_absolute_difference_as_percent_of_the_mean_size": 140.4, "mean_absolute_difference_in_changes_between_members_as_percent_of_their_mean_size": 87.8}}}, {"quantity": "the reaction energy, in eV", "methods_and_checks": ["A model of a step in thermal atomic layer etching. Materials and reagents are varied systematically, so this pair needn't be a known or workable etch. A star marks what is bound to the surface. Each gas is the one written molecule, though some would condense or form dimers, as those of Al and Ga do strongly. Plane-wave PAW DFT on slabs in the DFT code, with no zero-point terms. A learned potential proposed the structures, r²SCAN+rVV10 converged them, and any other method is a single point on those. This sort of step hasn't been checked against measurements on surfaces. RPBE has no dispersion term, so can put a state that dispersion binds, as it does a large adsorbed molecule, far too high. The methods' agreement is therefore also counted without it. A search with twice the effort and another seed led DFT to a highest saddle or a product over 0.1 eV lower in 8 of 28 repeated cases (by up to 1.19 eV), and to another sort of outcome in 3. On bare oxides alone, it found a lower one in 4 of 7. Products in which the halogen has also taken the site of one of the surface's O weren't sought, so the series leave out the few that turned up. "], "members": [{"member": "Nb", "note": "O* + NbF₅ → O–NbF₄* + F*. HSE06-D3(BJ) is less sure here. It's to the lowest product that was found, and not the path's own. Its own record lists a doubt.", "r²SCAN+rVV10": -0.19, "HSE06-D3(BJ)": -0.11, "rev-vdW-DF2": 0.06, "RPBE": 0.95, "ωB97M-V": 0.05}, {"member": "P", "note": "O* + PF₅ → O–PF₄* + F*. The ligand lands beside the reacting atom. HSE06-D3(BJ) is less sure here. Its own record lists a doubt.", "r²SCAN+rVV10": 0.38, "HSE06-D3(BJ)": 0.7, "rev-vdW-DF2": 0.58, "RPBE": 1.55, "ωB97M-V": 0.61}, {"member": "Ta", "note": "O* + TaF₅ → O–TaF₄* + F*. HSE06-D3(BJ) is less sure here. It's to the lowest product that was found, and not the path's own. Its own record lists a doubt.", "r²SCAN+rVV10": -0.29, "HSE06-D3(BJ)": -0.28, "rev-vdW-DF2": -0.03, "RPBE": 0.85, "ωB97M-V": -0.06}], "agreement": {"margin": 0.03, "all methods but RPBE": {"on_each_member's_sign": {"agree": 1, "disagree": 1, "too_close_to_tell": 1}, "on_each_pair's_order": {"agree": 3, "disagree": 0}}, "all methods": {"on_each_member's_sign": {"agree": 1, "disagree": 2}, "on_each_pair's_order": {"agree": 3, "disagree": 0}}, "HSE06-D3(BJ) against r²SCAN+rVV10": {"on_each_member's_sign": {"agree": 3, "disagree": 0}, "on_each_pair's_order": {"agree": 3, "disagree": 0}, "mean_difference": 0.137, "mean_absolute_difference_as_percent_of_the_mean_size": 47.7, "mean_absolute_difference_in_changes_between_members_as_percent_of_their_mean_size": 46.3}, "rev-vdW-DF2 against r²SCAN+rVV10": {"on_each_member's_sign": {"agree": 1, "disagree": 1, "too_close_to_tell": 1}, "on_each_pair's_order": {"agree": 3, "disagree": 0}, "mean_difference": 0.237, "mean_absolute_difference_as_percent_of_the_mean_size": 82.6, "mean_absolute_difference_in_changes_between_members_as_percent_of_their_mean_size": 9.0}, "ωB97M-V against r²SCAN+rVV10": {"on_each_member's_sign": {"agree": 2, "disagree": 1}, "on_each_pair's_order": {"agree": 3, "disagree": 0}, "mean_difference": 0.233, "mean_absolute_difference_as_percent_of_the_mean_size": 81.4, "mean_absolute_difference_in_changes_between_members_as_percent_of_their_mean_size": 1.5}, "RPBE against r²SCAN+rVV10": {"on_each_member's_sign": {"agree": 1, "disagree": 2}, "on_each_pair's_order": {"agree": 3, "disagree": 0}, "mean_difference": 1.15, "mean_absolute_difference_as_percent_of_the_mean_size": 401.2, "mean_absolute_difference_in_changes_between_members_as_percent_of_their_mean_size": 4.5}}}]}